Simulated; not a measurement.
{"material": "Ia-3 Sc₂O₃(100) on P2/c ScTaO₄(010)", "family": "junctions of semiconductors and insulators", "design": {"substrate": "ScTaO4", "film": "Sc2O3", "fit": 1}, "method": "One abrupt interface between two stoichiometric slabs in vacuum, at 0 K, with the film strained to the substrate. Indices are on the axes of each space group's standard setting. Each crystal was relaxed beforehand in r²SCAN+rVV10 in VASP. The learned potential PET-MAD ranked its faces and endings, and with D3 chose the arrangement, and but for magnetic metals and some other magnets set the film's thinning and inner displacements and each slab's far face, which DFT holds as they are. r²SCAN+rVV10 in our DFT code (PAW, 480 eV, dipole correction) relaxed up to 6 Å on each side of the interface, and the same atoms of each slab alone, for up to three pairs of endings. The values are those of the pair with the highest work of separation less the cost of its two cuts, which is the potential's less what the bare slabs gain in DFT. Band edges are those of the unstrained bulk crystals in HSE06, plus any spin–orbit shift from r²SCAN in VASP, lined up by the atoms' potentials in each slab's middle, and followed to the interface along any field there.", "check_against_measurements": {"summary": "The valence offsets were compared with published measurements on 103 pairs, whatever face was measured, and the conduction offsets on 40, many of them derived from measured gaps. They were 0.91 and 0.93 eV off (root mean square). Half of the valence offsets were within 0.38 eV, but 19 missed by over 1 eV, and the worst by 3.9 eV. Sorted afterwards, those with a face that is said to be made neutral by a partly filled plane, or with a warning of a field, did no better than predicting no change, and those with a gap of over 6 eV were about 1.2 eV off. The work and the dipole are unchecked. About a fifth of the library was added after this comparison: most of its magnets, ordered alloys and semimetals, every crystal of over 24 atoms, and those with Pr, Nd or a noble gas.", "properties": {"valence offset": {"bar": "missed, with a mean error in a change of 0.92 eV, against a bar of 0.35 and 1.76 for predicting no change", "least_change_taken_as_resolved": "0.95 eV"}, "conduction offset": {"bar": "missed, with a mean error in a change of 0.70 eV, against a bar of 0.35 and 1.42 for predicting no change", "least_change_taken_as_resolved": "0.95 eV"}}}, "warnings": ["Only those faces of Sc₂O₃ that have small cells were tried, so it may have one of lower energy.", "Nothing tests how far the two crystals would react in time, or whether this interface could be grown. Other faces, endings or oxygen contents can give very different values."], "caution": "Some of these results are doubtful; see the notes after them.", "substrate": {"formula": "ScTaO4", "space_group": "P2/c", "lattice_lengths_A": [4.803, 5.675, 5.108], "face": "(010)", "cells_in_the_ending": 1, "outer_planes_before_relaxing": "O₂, Sc at 0.4 Å, Ta at 1.2 Å, O₂ at 1.6 Å", "on_the_relaxed_bare_face": "each element's outermost atom lies at a depth of 0.0 Å for O, 0.6 Å for Sc and 1.1 Å for Ta", "hse06_gap_eV": 5.79, "r2scan_rvv10_gap_without_spin_orbit_coupling_eV": 4.66, "spin_orbit_coupling_included": true, "bare_ionisation_energy_eV": 8.11, "bare_electron_affinity_eV": 2.31}, "film": {"formula": "Sc2O3", "space_group": "Ia-3", "lattice_lengths_A": [9.841, 9.841, 9.841], "face": "(100)", "cells_in_the_ending": 1, "outer_planes_before_relaxing": "O₂, Sc₂ at 1.2 Å, Sc₂ at 1.5 Å, O₆ at 2.3 Å (the cut goes through a plane of O₈, and leaves it partly filled, with O₂)", "on_the_relaxed_bare_face": "each element's outermost atom lies at a depth of 0.0 Å for O and 1.1 Å for Sc", "note": "The lattice lengths are the unstrained crystal's, and the bare levels the strained film's.", "hse06_gap_eV": 5.69, "r2scan_rvv10_gap_without_spin_orbit_coupling_eV": 4.42, "spin_orbit_coupling_included": false, "bare_ionisation_energy_eV": 7.99, "bare_electron_affinity_eV": 2.31}, "fit": "1 cell of Sc₂O₃(100) on 4 of ScTaO₄(010), with [010] along [100], in 98.1 Å² and 352 atoms; the film is strained by +4.1% and −2.6% in the plane and −0.4% along its normal", "values": {"valence_offset_eV": 0.16, "conduction_offset_eV": 0.05, "work_of_separation_J_per_m2": 1.47, "shortest_distance_across_A": 2.03, "interface_dipole_eV": 0.04, "alignment": "between types I and II, as the two conduction edges are nearly level"}, "standard_errors": {}, "definitions": {"valence_offset_eV": "The film's valence edge less the substrate's.", "conduction_offset_eV": "The film's conduction edge less the substrate's.", "work_of_separation_J_per_m2": "The energy to part the interface into two relaxed slabs, with the film still strained.", "shortest_distance_across_A": "The shortest distance between an atom of the substrate and one of the film.", "interface_dipole_eV": "How far joining raises the film's levels against the substrate's, from where a common vacuum level puts them."}, "search": ["the learned potential PET-MAD, with D3's dispersion, relaxed 32 placings of 2 pairs of endings, and has a work of separation of 1.56 J/m² for this one", "ScTaO₄ ends, before relaxing and in one cell of its face, in O₂, Sc at 0.4 Å, Ta at 1.2 Å, O₂ at 1.6 Å", "Sc₂O₃ ends, before relaxing and in one cell of its face, in O₂, Sc₂ at 1.2 Å, Sc₂ at 1.5 Å, O₆ at 2.3 Å (the cut goes through a plane of O₈, and leaves it partly filled, with O₂)"], "other_endings": ["in the same DFT with Sc₂O₃ ending in O, Sc₂ at 1.2 Å, Sc₂ at 1.5 Å, O₇ at 2.3 Å (the cut goes through a plane of O₈, and leaves it partly filled, with O), which ranks 0.24 J/m² behind: valence offset +1.21 eV, conduction offset +1.11 eV, dipole −0.58 eV and work of separation 1.36 J/m², with a bare ionisation energy of 6.32 eV for Sc₂O₃ and O–Sc nearest across (its joined cell's furthest atom, of O, moved 1.08 Å; less sure, for the start of a reaction or of mixing)"], "bonding": "shortest distance across 2.03 Å (O–Sc, the film's atom first); contacts within 1.17 times their covalent radii and 0.7 Å of both atoms' shortest: O–Sc 2.0 per nm² at 2.03 Å, Sc–O 6.1 per nm² at 2.13–2.43 Å, O–Ta 2.0 per nm² at 2.22–2.23 Å", "structure": {"cell_A": [[9.607, 0.0, 0.0], [0.26, 10.214, 0.0], [0.0, 0.0, 57.6]], "symbols": "O O Sc Ta O O O O Ta Sc O O O O Sc Ta O O O O Ta Sc O O O O Sc Ta O O O O Ta Sc O O O O Sc Ta O O O O Ta Sc O O O O Sc Ta O O O O Ta Sc O O O O Sc Ta O O O O Ta Sc O O O O Sc Ta O O O O Ta Sc O O O O Sc Ta O O O O Ta Sc O O O O Sc Ta O O O O Ta Sc O O O O Sc Ta O O O O Ta Sc O O O O Sc Ta O O O O Ta Sc O O O O Sc Ta O O O O Ta Sc O O O O Sc Ta O O O O Ta Sc O O O O Sc Ta O O O O Ta Sc O O O O Sc Ta O O O O Ta Sc O O O O Sc Ta O O O O Ta Sc O O O O Sc Sc Sc Sc O O O O O O O O O O Sc Sc Sc Sc Sc Sc Sc Sc O O O O O O O O O O O O Sc Sc Sc Sc Sc Sc Sc Sc O O O O O O O O O O O O Sc Sc Sc Sc Sc Sc Sc Sc O O O O O O O O O O O O Sc Sc Sc Sc Sc Sc Sc Sc O O O O O O O O O O O O Sc Sc Sc Sc Sc Sc Sc Sc O O O O O O O O O O O O Sc Sc Sc Sc Sc Sc Sc Sc O O O O O O O O O O O O Sc Sc Sc Sc Sc Sc Sc Sc O O O O O O O O O O Sc Sc Sc Sc O O", "substrate_atoms": 192, "positions_from_the_learned_potential_A": [[1.29, 2.29, 7.09], [3.56, 0.28, 7.09], [4.89, 3.84, 7.7], [2.42, 1.28, 8.18], [1.44, 4.84, 8.72], [3.54, 2.83, 8.71], [3.47, 0.29, 9.87], [1.39, 2.27, 9.86], [2.5, 3.83, 10.32], [4.84, 1.28, 11.08], [3.74, 3.02, 11.48], [1.25, 4.64, 11.48], [1.19, 2.07, 12.76], [3.68, 0.48, 12.76], [4.9, 3.83, 13.11], [2.43, 1.28, 13.94], [1.48, 4.78, 14.35], [3.52, 2.88, 14.35], [3.46, 0.33, 15.54], [1.41, 2.23, 15.54], [2.5, 3.83, 15.95], [4.84, 1.28, 16.78], [3.75, 3.04, 17.13], [1.25, 4.62, 17.13], [1.19, 2.07, 18.43], [3.68, 0.48, 18.43], [4.9, 3.83, 18.79], [2.43, 1.28, 19.61], [1.48, 4.78, 20.02], [3.52, 2.88, 20.02], [3.46, 0.33, 21.22], [1.41, 2.23, 21.22], [2.5, 3.83, 21.63], [4.84, 1.28, 22.45], [3.75, 3.04, 22.81], [1.25, 4.62, 22.81], [1.2, 2.11, 24.06], [3.67, 0.45, 24.06], [4.95, 3.84, 24.48], [2.44, 1.28, 25.21], [1.51, 4.78, 25.68], [3.63, 2.78, 25.77], [3.48, 0.26, 26.75], [1.38, 2.31, 26.75], [2.55, 3.77, 27.35], [4.88, 1.3, 27.71], [3.42, 2.56, 28.57], [1.32, 4.69, 28.41], [1.42, 7.39, 7.09], [3.69, 5.39, 7.09], [5.02, 8.94, 7.7], [2.55, 6.39, 8.18], [1.57, 9.95, 8.72], [3.67, 7.94, 8.71], [3.6, 5.4, 9.87], [1.52, 7.38, 9.86], [2.63, 8.94, 10.32], [4.97, 6.38, 11.08], [3.87, 8.13, 11.48], [1.38, 9.74, 11.48], [1.32, 7.18, 12.76], [3.81, 5.59, 12.76], [5.03, 8.94, 13.11], [2.56, 6.38, 13.94], [1.61, 9.89, 14.35], [3.65, 7.99, 14.35], [3.59, 5.43, 15.54], [1.54, 7.33, 15.54], [2.63, 8.94, 15.95], [4.97, 6.38, 16.78], [3.88, 8.14, 17.13], [1.38, 9.73, 17.13], [1.32, 7.18, 18.43], [3.81, 5.59, 18.43], [5.03, 8.94, 18.79], [2.56, 6.38, 19.61], [1.61, 9.89, 20.02], [3.65, 7.99, 20.02], [3.59, 5.43, 21.22], [1.54, 7.33, 21.22], [2.63, 8.94, 21.63], [4.97, 6.38, 22.45], [3.88, 8.14, 22.81], [1.38, 9.73, 22.81], [1.3, 7.18, 24.12], [3.83, 5.59, 24.12], [5.06, 8.92, 24.51], [2.57, 6.39, 25.26], [1.5, 9.99, 25.76], [3.62, 8.0, 25.68], [3.57, 5.37, 26.9], [1.56, 7.42, 26.9], [2.57, 9.02, 27.35], [5.09, 6.39, 27.77], [3.8, 8.1, 28.42], [1.44, 0.02, 28.56], [6.1, 2.29, 7.09], [8.36, 0.28, 7.09], [9.7, 3.84, 7.7], [7.23, 1.28, 8.18], [6.24, 4.84, 8.72], [8.35, 2.83, 8.71], [8.27, 0.29, 9.87], [6.19, 2.27, 9.86], [7.3, 3.83, 10.32], [0.03, 1.28, 11.08], [8.55, 3.02, 11.48], [6.06, 4.64, 11.48], [5.99, 2.07, 12.76], [8.48, 0.48, 12.76], [9.7, 3.83, 13.11], [7.24, 1.28, 13.94], [6.28, 4.78, 14.35], [8.33, 2.88, 14.35], [8.26, 0.33, 15.54], [6.21, 2.23, 15.54], [7.3, 3.83, 15.95], [9.64, 1.28, 16.78], [8.55, 3.04, 17.13], [6.06, 4.62, 17.13], [5.99, 2.07, 18.43], [8.48, 0.48, 18.43], [9.7, 3.83, 18.79], [7.24, 1.28, 19.61], [6.28, 4.78, 20.02], [8.33, 2.88, 20.02], [8.26, 0.33, 21.22], [6.21, 2.23, 21.22], [7.3, 3.83, 21.63], [9.64, 1.28, 22.45], [8.55, 3.04, 22.81], [6.06, 4.62, 22.81], [6.01, 2.08, 24.14], [8.47, 0.47, 24.14], [9.68, 3.85, 24.51], [7.24, 1.27, 25.34], [6.29, 4.85, 25.66], [8.46, 2.74, 25.84], [8.14, 0.19, 26.94], [6.32, 2.36, 26.94], [7.48, 3.96, 27.49], [9.58, 1.28, 27.7], [8.58, 2.79, 28.62], [5.98, 4.67, 28.29], [6.23, 7.39, 7.09], [8.49, 5.39, 7.09], [9.83, 8.94, 7.7], [7.36, 6.39, 8.18], [6.37, 9.95, 8.72], [8.48, 7.94, 8.71], [8.4, 5.4, 9.87], [6.32, 7.38, 9.86], [7.43, 8.94, 10.32], [0.16, 6.38, 11.08], [8.68, 8.13, 11.48], [6.19, 9.74, 11.48], [6.12, 7.18, 12.76], [8.61, 5.59, 12.76], [9.83, 8.94, 13.11], [7.37, 6.38, 13.94], [6.41, 9.89, 14.35], [8.46, 7.99, 14.35], [8.39, 5.43, 15.54], [6.34, 7.33, 15.54], [7.43, 8.94, 15.95], [9.77, 6.38, 16.78], [8.68, 8.14, 17.13], [6.19, 9.73, 17.13], [6.12, 7.18, 18.43], [8.61, 5.59, 18.43], [9.83, 8.94, 18.79], [7.37, 6.38, 19.61], [6.41, 9.89, 20.02], [8.46, 7.99, 20.02], [8.39, 5.43, 21.22], [6.34, 7.33, 21.22], [7.43, 8.94, 21.63], [9.77, 6.38, 22.45], [8.68, 8.14, 22.81], [6.19, 9.73, 22.81], [6.14, 7.22, 23.94], [8.6, 5.55, 23.94], [9.79, 8.93, 24.48], [7.37, 6.38, 25.09], [6.28, 10.01, 25.83], [8.46, 7.91, 25.67], [8.54, 5.31, 26.5], [6.2, 7.44, 26.51], [7.24, 8.82, 27.49], [9.64, 6.4, 27.74], [8.74, 8.11, 28.3], [6.15, 10.0, 28.61], [8.38, 0.14, 50.51], [6.09, 2.47, 50.51], [4.93, 3.36, 49.34], [9.81, 9.47, 49.35], [2.56, 6.41, 48.98], [7.24, 1.3, 49.41], [0.88, 7.6, 48.71], [6.05, 10.2, 48.4], [8.69, 2.62, 48.4], [4.25, 5.22, 48.71], [1.39, 0.2, 48.36], [3.48, 2.41, 48.37], [6.06, 2.71, 47.82], [3.57, 7.65, 47.89], [8.68, 10.11, 47.82], [1.56, 5.17, 47.89], [0.1, 1.36, 47.2], [4.77, 1.24, 47.2], [4.82, 6.32, 47.0], [0.31, 6.5, 47.0], [2.78, 3.74, 47.07], [7.09, 9.21, 47.05], [2.35, 9.08, 47.07], [7.64, 3.61, 47.05], [3.83, 10.07, 46.16], [6.2, 5.01, 46.19], [1.3, 2.75, 46.16], [8.54, 7.81, 46.19], [3.55, 5.36, 45.8], [1.58, 7.45, 45.8], [8.31, 2.29, 45.73], [6.17, 0.32, 45.73], [8.84, 5.07, 45.92], [3.92, 2.63, 45.66], [1.21, 10.19, 45.65], [5.9, 7.75, 45.92], [7.37, 6.41, 45.08], [2.44, 1.3, 44.99], [5.04, 9.32, 44.65], [9.81, 8.64, 44.66], [9.69, 3.5, 44.65], [4.92, 4.17, 44.66], [7.24, 1.3, 44.27], [2.56, 6.41, 44.27], [5.77, 2.64, 43.58], [1.03, 5.07, 43.61], [4.1, 7.75, 43.61], [8.96, 10.18, 43.58], [1.45, 2.32, 43.51], [3.42, 0.29, 43.51], [6.33, 5.39, 43.51], [8.41, 7.43, 43.51], [1.44, 7.83, 43.12], [8.42, 2.72, 43.14], [3.69, 4.99, 43.12], [6.32, 10.1, 43.14], [4.97, 6.41, 42.21], [0.16, 6.41, 42.21], [0.03, 1.3, 42.21], [4.84, 1.3, 42.21], [7.78, 8.96, 42.2], [2.16, 3.85, 42.22], [6.96, 3.85, 42.2], [2.97, 8.96, 42.22], [8.49, 4.99, 41.31], [1.52, 10.09, 41.28], [6.25, 7.83, 41.31], [3.62, 2.72, 41.29], [8.23, 0.28, 40.91], [6.25, 2.32, 40.92], [3.6, 7.43, 40.91], [1.53, 5.39, 40.91], [4.16, 10.18, 40.84], [8.9, 7.75, 40.81], [5.84, 5.07, 40.81], [0.97, 2.63, 40.84], [2.44, 1.3, 40.11], [7.37, 6.41, 40.12], [0.12, 4.21, 39.76], [4.88, 3.5, 39.76], [5.01, 8.6, 39.76], [0.25, 9.32, 39.76], [2.57, 6.41, 39.41], [7.24, 1.3, 39.4], [1.1, 7.74, 38.68], [5.96, 10.17, 38.71], [8.77, 2.64, 38.71], [4.03, 5.07, 38.68], [6.38, 7.42, 38.61], [8.36, 5.39, 38.61], [1.4, 0.28, 38.61], [3.47, 2.32, 38.61], [6.12, 2.72, 38.21], [3.74, 7.83, 38.23], [8.62, 10.1, 38.22], [1.39, 4.99, 38.24], [0.03, 1.3, 37.31], [4.84, 1.3, 37.31], [4.97, 6.41, 37.31], [0.17, 6.41, 37.31], [2.84, 3.86, 37.3], [7.09, 8.96, 37.32], [2.29, 8.96, 37.3], [7.65, 3.86, 37.32], [3.82, 10.1, 36.41], [6.19, 4.99, 36.38], [1.31, 2.72, 36.41], [8.55, 7.83, 36.39], [3.55, 5.39, 36.01], [1.58, 7.42, 36.01], [8.28, 2.32, 36.01], [6.2, 0.28, 36.01], [8.83, 5.07, 35.94], [3.97, 2.64, 35.91], [1.16, 10.17, 35.91], [5.9, 7.74, 35.94], [7.37, 6.41, 35.26], [2.43, 1.3, 35.26], [5.05, 9.28, 34.85], [0.22, 8.59, 34.86], [9.68, 3.53, 34.86], [4.9, 4.22, 34.86], [7.24, 1.3, 34.43], [2.56, 6.41, 34.52], [5.76, 2.65, 33.6], [1.07, 5.07, 33.86], [4.06, 7.74, 33.86], [8.97, 10.17, 33.6], [1.48, 2.35, 33.74], [3.39, 0.25, 33.74], [6.32, 5.41, 33.8], [8.41, 7.4, 33.8], [1.43, 7.83, 33.35], [8.42, 2.71, 33.32], [3.7, 4.99, 33.35], [6.32, 10.11, 33.32], [4.88, 6.43, 32.35], [0.25, 6.38, 32.35], [0.25, 1.36, 32.53], [4.63, 1.24, 32.52], [7.8, 8.75, 32.48], [2.24, 3.92, 32.4], [6.94, 4.07, 32.48], [2.89, 8.9, 32.4], [8.5, 4.97, 31.59], [1.41, 0.06, 31.58], [6.24, 7.85, 31.59], [3.46, 2.55, 31.59], [3.67, 7.57, 31.16], [1.45, 5.25, 31.16], [4.04, 0.09, 30.91], [8.84, 7.67, 31.17], [5.9, 5.15, 31.16], [0.84, 2.52, 30.92], [2.44, 1.31, 30.34], [7.37, 6.41, 30.41], [9.71, 4.18, 30.08], [5.02, 8.63, 30.08], [6.33, 7.48, 28.96], [8.4, 5.32, 28.95]], "relaxed_positions_A": [[1.29, 2.29, 7.09], [3.56, 0.28, 7.09], [4.89, 3.84, 7.7], [2.42, 1.28, 8.18], [1.44, 4.84, 8.72], [3.54, 2.83, 8.71], [3.47, 0.29, 9.87], [1.39, 2.27, 9.86], [2.5, 3.83, 10.32], [4.84, 1.28, 11.08], [3.74, 3.02, 11.48], [1.25, 4.64, 11.48], [1.19, 2.07, 12.76], [3.68, 0.48, 12.76], [4.9, 3.83, 13.11], [2.43, 1.28, 13.94], [1.48, 4.78, 14.35], [3.52, 2.88, 14.35], [3.46, 0.33, 15.54], [1.41, 2.23, 15.54], [2.5, 3.83, 15.95], [4.84, 1.28, 16.78], [3.75, 3.04, 17.13], [1.25, 4.62, 17.13], [1.19, 2.07, 18.43], [3.68, 0.48, 18.43], [4.9, 3.83, 18.79], [2.43, 1.28, 19.61], [1.48, 4.78, 20.02], [3.52, 2.88, 20.02], [3.46, 0.33, 21.22], [1.41, 2.23, 21.22], [2.5, 3.83, 21.63], [4.84, 1.28, 22.45], [3.75, 3.04, 22.81], [1.25, 4.62, 22.81], [1.2, 2.1, 24.06], [3.67, 0.45, 24.07], [4.95, 3.84, 24.48], [2.44, 1.28, 25.22], [1.52, 4.77, 25.68], [3.64, 2.78, 25.78], [3.48, 0.26, 26.76], [1.39, 2.31, 26.76], [2.54, 3.78, 27.35], [4.87, 1.32, 27.71], [3.41, 2.56, 28.57], [1.32, 4.69, 28.43], [1.42, 7.39, 7.09], [3.69, 5.39, 7.09], [5.02, 8.94, 7.7], [2.55, 6.39, 8.18], [1.57, 9.95, 8.72], [3.67, 7.94, 8.71], [3.6, 5.4, 9.87], [1.52, 7.38, 9.86], [2.63, 8.94, 10.32], [4.97, 6.38, 11.08], [3.87, 8.13, 11.48], [1.38, 9.74, 11.48], [1.32, 7.18, 12.76], [3.81, 5.59, 12.76], [5.03, 8.94, 13.11], [2.56, 6.38, 13.94], [1.61, 9.89, 14.35], [3.65, 7.99, 14.35], [3.59, 5.43, 15.54], [1.54, 7.33, 15.54], [2.63, 8.94, 15.95], [4.97, 6.38, 16.78], [3.88, 8.14, 17.13], [1.38, 9.73, 17.13], [1.32, 7.18, 18.43], [3.81, 5.59, 18.43], [5.03, 8.94, 18.79], [2.56, 6.38, 19.61], [1.61, 9.89, 20.02], [3.65, 7.99, 20.02], [3.59, 5.43, 21.22], [1.54, 7.33, 21.22], [2.63, 8.94, 21.63], [4.97, 6.38, 22.45], [3.88, 8.14, 22.81], [1.38, 9.73, 22.81], [1.3, 7.17, 24.13], [3.84, 5.6, 24.13], [5.05, 8.92, 24.5], [2.57, 6.39, 25.27], [1.49, 10.0, 25.77], [3.61, 8.01, 25.69], [3.57, 5.37, 26.9], [1.56, 7.41, 26.9], [2.58, 9.0, 27.35], [5.09, 6.39, 27.8], [3.8, 8.1, 28.44], [1.45, 0.01, 28.57], [6.1, 2.29, 7.09], [8.36, 0.28, 7.09], [9.7, 3.84, 7.7], [7.23, 1.28, 8.18], [6.24, 4.84, 8.72], [8.35, 2.83, 8.71], [8.27, 0.29, 9.87], [6.19, 2.27, 9.86], [7.3, 3.83, 10.32], [0.03, 1.28, 11.08], [8.55, 3.02, 11.48], [6.06, 4.64, 11.48], [5.99, 2.07, 12.76], [8.48, 0.48, 12.76], [9.7, 3.83, 13.11], [7.24, 1.28, 13.94], [6.28, 4.78, 14.35], [8.33, 2.88, 14.35], [8.26, 0.33, 15.54], [6.21, 2.23, 15.54], [7.3, 3.83, 15.95], [9.64, 1.28, 16.78], [8.55, 3.04, 17.13], [6.06, 4.62, 17.13], [5.99, 2.07, 18.43], [8.48, 0.48, 18.43], [9.7, 3.83, 18.79], [7.24, 1.28, 19.61], [6.28, 4.78, 20.02], [8.33, 2.88, 20.02], [8.26, 0.33, 21.22], [6.21, 2.23, 21.22], [7.3, 3.83, 21.63], [9.64, 1.28, 22.45], [8.55, 3.04, 22.81], [6.06, 4.62, 22.81], [6.0, 2.08, 24.14], [8.47, 0.47, 24.14], [9.68, 3.85, 24.5], [7.24, 1.27, 25.34], [6.3, 4.83, 25.66], [8.46, 2.75, 25.82], [8.14, 0.2, 26.94], [6.34, 2.35, 26.94], [7.48, 3.96, 27.47], [9.6, 1.25, 27.7], [8.59, 2.78, 28.59], [5.99, 4.66, 28.3], [6.23, 7.39, 7.09], [8.49, 5.39, 7.09], [9.83, 8.94, 7.7], [7.36, 6.39, 8.18], [6.37, 9.95, 8.72], [8.48, 7.94, 8.71], [8.4, 5.4, 9.87], [6.32, 7.38, 9.86], [7.43, 8.94, 10.32], [0.16, 6.38, 11.08], [8.68, 8.13, 11.48], [6.19, 9.74, 11.48], [6.12, 7.18, 12.76], [8.61, 5.59, 12.76], [9.83, 8.94, 13.11], [7.37, 6.38, 13.94], [6.41, 9.89, 14.35], [8.46, 7.99, 14.35], [8.39, 5.43, 15.54], [6.34, 7.33, 15.54], [7.43, 8.94, 15.95], [9.77, 6.38, 16.78], [8.68, 8.14, 17.13], [6.19, 9.73, 17.13], [6.12, 7.18, 18.43], [8.61, 5.59, 18.43], [9.83, 8.94, 18.79], [7.37, 6.38, 19.61], [6.41, 9.89, 20.02], [8.46, 7.99, 20.02], [8.39, 5.43, 21.22], [6.34, 7.33, 21.22], [7.43, 8.94, 21.63], [9.77, 6.38, 22.45], [8.68, 8.14, 22.81], [6.19, 9.73, 22.81], [6.14, 7.22, 23.95], [8.6, 5.55, 23.94], [9.79, 8.93, 24.48], [7.37, 6.38, 25.1], [6.28, 10.0, 25.81], [8.44, 7.92, 25.67], [8.54, 5.32, 26.51], [6.2, 7.43, 26.52], [7.24, 8.82, 27.48], [9.64, 6.4, 27.78], [8.73, 8.12, 28.3], [6.14, 10.0, 28.58], [8.38, 0.13, 50.54], [6.09, 2.47, 50.54], [4.93, 3.35, 49.38], [9.81, 9.47, 49.38], [2.56, 6.41, 49.01], [7.24, 1.3, 49.44], [0.88, 7.6, 48.75], [6.05, 10.2, 48.44], [8.69, 2.61, 48.43], [4.25, 5.22, 48.75], [1.39, 0.2, 48.4], [3.48, 2.4, 48.4], [6.06, 2.7, 47.85], [3.57, 7.65, 47.93], [8.68, 10.11, 47.86], [1.56, 5.16, 47.93], [0.1, 1.36, 47.23], [4.77, 1.24, 47.24], [4.82, 6.32, 47.03], [0.31, 6.49, 47.03], [2.78, 3.74, 47.11], [7.09, 9.21, 47.09], [2.34, 9.07, 47.11], [7.64, 3.61, 47.09], [3.83, 10.07, 46.19], [6.2, 5.01, 46.23], [1.3, 2.75, 46.19], [8.54, 7.81, 46.23], [3.55, 5.36, 45.84], [1.58, 7.45, 45.83], [8.31, 2.28, 45.76], [6.17, 0.31, 45.76], [8.84, 5.07, 45.96], [3.92, 2.62, 45.69], [1.21, 10.19, 45.69], [5.9, 7.75, 45.96], [7.37, 6.4, 45.11], [2.44, 1.3, 45.02], [5.04, 9.31, 44.69], [9.81, 8.64, 44.7], [9.69, 3.5, 44.69], [4.92, 4.17, 44.7], [7.24, 1.3, 44.31], [2.56, 6.4, 44.3], [5.77, 2.63, 43.62], [1.03, 5.06, 43.64], [4.1, 7.75, 43.64], [8.96, 10.18, 43.62], [1.44, 2.31, 43.54], [3.42, 0.28, 43.54], [6.33, 5.39, 43.54], [8.41, 7.42, 43.55], [1.44, 7.82, 43.15], [8.42, 2.72, 43.17], [3.69, 4.99, 43.15], [6.32, 10.09, 43.17], [4.97, 6.41, 42.25], [0.16, 6.41, 42.25], [0.03, 1.3, 42.25], [4.84, 1.3, 42.25], [7.78, 8.96, 42.24], [2.16, 3.85, 42.26], [6.96, 3.85, 42.24], [2.97, 8.96, 42.26], [8.49, 4.99, 41.34], [1.52, 10.09, 41.32], [6.25, 7.82, 41.34], [3.61, 2.72, 41.32], [8.23, 0.28, 40.95], [6.25, 2.31, 40.95], [3.6, 7.42, 40.95], [1.53, 5.38, 40.95], [4.16, 10.18, 40.88], [8.9, 7.75, 40.85], [5.84, 5.06, 40.85], [0.97, 2.63, 40.87], [2.44, 1.3, 40.14], [7.37, 6.41, 40.16], [0.11, 4.21, 39.8], [4.88, 3.49, 39.8], [5.01, 8.6, 39.8], [0.25, 9.31, 39.8], [2.57, 6.4, 39.45], [7.24, 1.3, 39.43], [1.1, 7.74, 38.72], [5.96, 10.17, 38.74], [8.77, 2.64, 38.74], [4.03, 5.07, 38.72], [6.38, 7.42, 38.64], [8.36, 5.39, 38.64], [1.4, 0.28, 38.64], [3.47, 2.32, 38.65], [6.12, 2.72, 38.25], [3.74, 7.82, 38.27], [8.62, 10.09, 38.25], [1.39, 4.99, 38.27], [0.03, 1.3, 37.35], [4.84, 1.3, 37.34], [4.97, 6.4, 37.35], [0.17, 6.4, 37.35], [2.84, 3.85, 37.34], [7.09, 8.96, 37.36], [2.29, 8.96, 37.34], [7.65, 3.85, 37.36], [3.82, 10.09, 36.44], [6.19, 4.98, 36.42], [1.31, 2.72, 36.44], [8.55, 7.82, 36.42], [3.55, 5.39, 36.05], [1.58, 7.42, 36.05], [8.28, 2.32, 36.05], [6.2, 0.28, 36.05], [8.83, 5.07, 35.98], [3.97, 2.64, 35.95], [1.16, 10.17, 35.95], [5.9, 7.74, 35.97], [7.37, 6.4, 35.29], [2.43, 1.3, 35.3], [5.05, 9.28, 34.89], [0.23, 8.59, 34.9], [9.68, 3.52, 34.89], [4.9, 4.22, 34.9], [7.24, 1.3, 34.47], [2.56, 6.4, 34.55], [5.76, 2.65, 33.64], [1.06, 5.07, 33.89], [4.07, 7.74, 33.9], [8.97, 10.16, 33.65], [1.47, 2.34, 33.78], [3.4, 0.26, 33.78], [6.32, 5.42, 33.83], [8.42, 7.39, 33.83], [1.43, 7.82, 33.38], [8.41, 2.71, 33.35], [3.7, 4.98, 33.38], [6.32, 10.1, 33.35], [4.89, 6.43, 32.38], [0.24, 6.38, 32.38], [0.24, 1.36, 32.55], [4.63, 1.23, 32.55], [7.8, 8.74, 32.52], [2.23, 3.91, 32.44], [6.94, 4.07, 32.52], [2.9, 8.9, 32.44], [8.5, 4.97, 31.63], [1.42, 0.07, 31.63], [6.24, 7.84, 31.62], [3.45, 2.53, 31.63], [3.68, 7.57, 31.19], [1.45, 5.24, 31.19], [4.06, 0.09, 30.93], [8.84, 7.67, 31.19], [5.9, 5.14, 31.19], [0.81, 2.51, 30.94], [2.43, 1.3, 30.38], [7.37, 6.4, 30.44], [9.71, 4.18, 30.11], [5.02, 8.62, 30.11], [6.33, 7.47, 28.99], [8.4, 5.32, 28.98]], "largest_force_eV_per_A": 0.017}, "notes_on_the_results": {"warnings": ["Sc₂O₃'s bare levels, and so the dipole, are those of its partly filled plane, and may be far from a real surface's. So may the line-up, where the crystals hardly bond."]}, "run_times": ["structure search with the learned potential PET-MAD and D3 (352 atoms): 1,040 s on 16 vCPUs (AMD EPYC).", "r²SCAN+rVV10 potentials and edges of a bulk crystal in our DFT code, 2 runs (12 to 40 atoms): 5 to 10 s each on 16 vCPUs (AMD EPYC, Intel Xeon).", "HSE06 band edges of a bulk crystal in our DFT code (12 atoms): 11 s on 16 vCPUs (AMD EPYC).", "HSE06 band edges of a bulk crystal in our DFT code (40 atoms): 41 s on 60 vCPUs (AMD EPYC).", "r²SCAN+rVV10 relaxation of a slab in our DFT code, 5 runs (160 to 352 atoms): 72 to 1,370 s each on 16 vCPUs (AMD EPYC, Intel Xeon).", "r²SCAN+rVV10 single point of a slab in our DFT code, 5 runs (160 to 352 atoms): 41 to 512 s each on 16 vCPUs (AMD EPYC, Intel Xeon)."]}